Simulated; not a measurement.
{"formula": "Na2Ra4W2O11", "space_group": "Amm2", "property": "Bader charges", "method": {"name": "r²SCAN, with Bader's analysis of the density", "program": "our DFT code", "known_error": "In our tests on over 100 crystals, our DFT code's and VASP's mean charges of an element differed by 0.01 e in the median, and by about 0.3 e at most, in perchlorates, where our DFT code's match a calculation with all the electrons."}, "notes": ["Sites are numbered by element in the order of the structure's list, and are given only where an element's atoms differ by 0.05 e or more.", "A Bader charge is not an oxidation state: in a salt it's usually smaller, and in an alloy it also counts how the atoms share the space.", "Our own script averages the atoms' charges, and gives any maximum of the density on a bond between two like atoms of a non-metal or metalloid to those atoms.", "The values leave out spin–orbit coupling.", "The remaining notes are on the crystal's structure and ground state.", "Nearly all the compounds of Ra from which the hull is built are copies of like elements' compounds, so a missing competing phase is likelier than usual.", "In a wide-gap oxide of Ti, V, Nb, Ta, Mo or W, the gap in r²SCAN is typically 0 to 15% below the measured edge of absorption, by our tests."], "structure": {"cell": {"a": 8.657, "b": 8.443, "c": 8.541}, "sites": [["Na", "2a", 0, 0, 0], ["Na", "2b", 0.5, 0, 0.4715], ["Ra", "8f", 0.2257, 0.2463, 0.2553], ["W", "2a", 0, 0, 0.506], ["W", "2b", 0.5, 0, 0.0018], ["O", "2a", 0, 0, 0.2769], ["O", "2a", 0, 0, 0.7286], ["O", "2b", 0.5, 0, 0.2124], ["O", "4c", 0.2258, 0, 0.5073], ["O", "4c", 0.2809, 0, 0.9809], ["O", "4d", 0, 0.2273, 0.499], ["O", "4e", 0.5, 0.2018, 0.9145]], "relaxed_in": "r²SCAN", "starting_structure": "a guess, made by putting other elements into another crystal's structure, with its cell estimated from like compounds, by learned potentials and a fit to DFT's volumes"}, "values": {"mean_charges_e": {"Na": 0.88, "Ra": 1.64, "W": 3.02, "O": -1.3}, "charges_of_unlike_sites_e": {"W1": 3.08, "W2": 2.96, "O1": -1.35, "O2": -1.3, "O3": -1.2, "O4": -1.35, "O5": -1.3, "O6": -1.32, "O7": -1.27}, "mean_basin_volumes_Å3": {"Na": 8.5, "Ra": 27.1, "W": 9.4, "O": 15.3}}, "ground_state": {"method": "r²SCAN", "program": "our DFT code", "energy_above_hull_meV_per_atom": 0, "magnetic_order": "none"}, "run_times": {"this_property": ["Our DFT code, r²SCAN single point with Bader charges (19 atoms, 108 k-points): 89 s on 4 vCPUs (Intel Xeon)."]}}